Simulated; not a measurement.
{"series": "Ordered monolayers: R = pentafluorophenyl; bare AlN(10-10); 3.24 molecules per nm²", "what_changes": "the head", "about": "These values are gathered from the members' own records, and the series may have further members that aren't given here. A pair of members is compared in the methods that have both. The methods disagree on it if two put it in opposite orders, each by more than any stated margin, and it's otherwise too close to tell if one is within that margin. Signs are counted likewise. A percentage is null where the mean size is within the margin. Agreement between methods doesn't show that they're right.", "quantities": [{"quantity": "the energy of the equation, per molecule, in eV", "methods_and_checks": ["Plane-wave PAW DFT in VASP 6.6.1, at 0 K with no vibrations. rev-vdW-DF2 relaxed the structures, and r²SCAN+rVV10, optB88-vdW and BEEF-vdW are single points on those. These calculations missed our marks against measured monolayers, as their changes of work function are off by 69 to 87%, mostly too negative, and their energies are unchecked. A second, harder search of 55 random layers found a packing over 0.1 eV lower for 3 of them, by up to 0.3 eV (16%). It moved their changes of work function, which depend strongly on the packing, by about 0.14 eV (12%) on average, and by up to 1.6 eV."], "members": [{"member": "R–COOH → RCOO* + H*", "rev-vdW-DF2": -4.94, "r²SCAN+rVV10": -5.31, "optB88-vdW": -5.26, "BEEF-vdW": -4.79}, {"member": "R–PO(OH)₂ → RPO₃H* + H*", "note": "Protons moved as it relaxed. In each cell the molecules have given 4 to the face, where by the equation they give 2. The values are of the relaxed structure.", "rev-vdW-DF2": -6.96, "r²SCAN+rVV10": -7.44, "optB88-vdW": -7.35, "BEEF-vdW": -6.7}, {"member": "R–SH → RS* + H*", "rev-vdW-DF2": -3.52, "r²SCAN+rVV10": -3.88, "optB88-vdW": -3.79, "BEEF-vdW": -3.16}], "agreement": {"margin": 0.1, "all methods": {"on_each_member's_sign": {"agree": 3, "disagree": 0}, "on_each_pair's_order": {"agree": 3, "disagree": 0}}, "r²SCAN+rVV10 against rev-vdW-DF2": {"on_each_member's_sign": {"agree": 3, "disagree": 0}, "on_each_pair's_order": {"agree": 3, "disagree": 0}, "mean_difference": -0.403, "mean_absolute_difference_as_percent_of_the_mean_size": 7.8, "mean_absolute_difference_in_changes_between_members_as_percent_of_their_mean_size": 3.5}, "optB88-vdW against rev-vdW-DF2": {"on_each_member's_sign": {"agree": 3, "disagree": 0}, "on_each_pair's_order": {"agree": 3, "disagree": 0}, "mean_difference": -0.327, "mean_absolute_difference_as_percent_of_the_mean_size": 6.4, "mean_absolute_difference_in_changes_between_members_as_percent_of_their_mean_size": 3.5}, "BEEF-vdW against rev-vdW-DF2": {"on_each_member's_sign": {"agree": 3, "disagree": 0}, "on_each_pair's_order": {"agree": 3, "disagree": 0}, "mean_difference": 0.257, "mean_absolute_difference_as_percent_of_the_mean_size": 5.0, "mean_absolute_difference_in_changes_between_members_as_percent_of_their_mean_size": 6.1}}}, {"quantity": "the change of work function, in eV", "methods_and_checks": ["Plane-wave PAW DFT in VASP 6.6.1, at 0 K with no vibrations. rev-vdW-DF2 relaxed the structures, and r²SCAN+rVV10, optB88-vdW and BEEF-vdW are single points on those. These calculations missed our marks against measured monolayers, as their changes of work function are off by 69 to 87%, mostly too negative, and their energies are unchecked. A second, harder search of 55 random layers found a packing over 0.1 eV lower for 3 of them, by up to 0.3 eV (16%). It moved their changes of work function, which depend strongly on the packing, by about 0.14 eV (12%) on average, and by up to 1.6 eV."], "members": [{"member": "R–COOH → RCOO* + H*", "rev-vdW-DF2": -0.75, "r²SCAN+rVV10": -0.79, "optB88-vdW": -0.74, "BEEF-vdW": -0.64}, {"member": "R–PO(OH)₂ → RPO₃H* + H*", "note": "Protons moved as it relaxed. In each cell the molecules have given 4 to the face, where by the equation they give 2. The values are of the relaxed structure.", "rev-vdW-DF2": 2.29, "r²SCAN+rVV10": 2.4, "optB88-vdW": 2.32, "BEEF-vdW": 2.52}, {"member": "R–SH → RS* + H*", "rev-vdW-DF2": 0.59, "r²SCAN+rVV10": 0.61, "optB88-vdW": 0.61, "BEEF-vdW": 0.71}], "agreement": {"margin": 0.3, "all methods": {"on_each_member's_sign": {"agree": 3, "disagree": 0}, "on_each_pair's_order": {"agree": 3, "disagree": 0}}, "r²SCAN+rVV10 against rev-vdW-DF2": {"on_each_member's_sign": {"agree": 3, "disagree": 0}, "on_each_pair's_order": {"agree": 3, "disagree": 0}, "mean_difference": 0.03, "mean_absolute_difference_as_percent_of_the_mean_size": 4.7, "mean_absolute_difference_in_changes_between_members_as_percent_of_their_mean_size": 4.9}, "optB88-vdW against rev-vdW-DF2": {"on_each_member's_sign": {"agree": 3, "disagree": 0}, "on_each_pair's_order": {"agree": 3, "disagree": 0}, "mean_difference": 0.02, "mean_absolute_difference_as_percent_of_the_mean_size": 1.7, "mean_absolute_difference_in_changes_between_members_as_percent_of_their_mean_size": 0.7}, "BEEF-vdW against rev-vdW-DF2": {"on_each_member's_sign": {"agree": 3, "disagree": 0}, "on_each_pair's_order": {"agree": 3, "disagree": 0}, "mean_difference": 0.153, "mean_absolute_difference_as_percent_of_the_mean_size": 12.7, "mean_absolute_difference_in_changes_between_members_as_percent_of_their_mean_size": 3.9}}}]}